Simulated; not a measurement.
{"film": "amorphous In–Ga–Zn oxide (In:Ga:Zn = 2:1:2)", "defect": "one H in an oxygen vacancy", "series": "Single H atoms in oxygen vacancies in amorphous In–Ga–Zn oxide (In:Ga:Zn = 2:1:2), from site to site", "method": "Plane-wave PAW DFT in our DFT code, at the one k-point (¼, ¼, ¼) and at the film's own fixed lattice. r²SCAN found the structures, with the middle of a smooth cutoff at 330 eV in the searches and then at 540 eV. HSE06, DD-PBE0 and HISS are single points at those structures, at 510 eV. DD-PBE0 has 1/ε∞ = 0.265 of exact exchange, by the film's calculated ε∞, and HISS is a double range-separated hybrid. An even number of electrons was relaxed without spin, and then tested for a lower magnetic state in r²SCAN, but in the hybrids only at saddles with a narrow gap. \"HSE06, relaxed\" is no single point, but has each structure converged again in HSE06. At each charge DFT relaxed starting structures about the site, and for a full shell that stayed there a learned potential proposed more. The lowest form at the site was taken, which needn't be the lowest in the cell. Where hops were searched, it then settled, step by step, into any lower minimum that it reaches with its electrons kept, either over less than 0.2 eV or, if that minimum is no hop away, by a way no higher than its lowest hop. Values are for the settled form unless they say otherwise. Only forms with the H on metal were searched, and a hydroxyl beside trapped electrons may lie lower. Further electrons count as the defect's if a metal within 4.2 Å of the H has a good share of them, so their trap may be a new bond beside it. Some starts at −1 moved metals or an O by 1 to 3 Å to make room for one, and how fast such a form arises is unknown. The learned potential followed up only the first round of those starts, and only where that gave a new or lower form. A hop moves an O or H by over 1.5 Å to another site, or changes what an H is bonded to. It keeps any trapped electrons at every minimum and saddle on its way, and in r²SCAN has a barrier back of at least 0.15 eV. Its barrier is r²SCAN's highest saddle over the start, with no zero-point energy or correction for images. Where it has several, those within 0.1 eV of that one were tested too, and some lower ones, as where its prefactor is large. Its rate adds the waiting time over any of them that lengthens the wait by a quarter or more in some method. An untested one may still be the slowest. A rate is along that one way, and counts no time in any minimum but the start. A hop's end may fall further. A single hop may be undone, so these aren't the activation energies of diffusion. Climbing-image nudged elastic bands (NEBs) ran towards the likeliest neighbouring minima. A saddle was sought at each hump, and any that converged was relaxed down both sides, until saddles, or NEBs with no hump, joined the two ends, or a few rounds had run. The lowest hops found are given, with each sort of end in turn. Rates are from harmonic transition-state theory with quantum modes and no thermal expansion, times Skodje and Truhlar's tunnelling factor for a parabolic barrier. A prefactor is one saddle's rate divided by exp(−barrier/kT), so it includes the zero-point energy, which the barrier leaves out. Every method's rate has r²SCAN's prefactor, in which any other mode within 15 cm⁻¹ of zero counts as 15. The modes are the whole cell's, at the lower cutoff. Structures and charges are r²SCAN's. In, Ga and Zn count as bonded to O within 2.65, 2.35 and 2.5 Å, and to H within 2.45, 2.2 and 2.25. A bond to O is broken or made if it passes that by 0.15 Å on both sides. Coordinates are in Å from the O, the vacant site, the H or the middle of two H.", "film's_making": "The film is modelled by 7 cubic, periodic and stoichiometric cells of 161 atoms, with no surface and no hydrogen of their own. A learned potential cooled each from a melt, at 10 K/ps from 1,900 to 700 K, at no pressure. 1 more of this film's cells was dropped for beginning to crystallise. r²SCAN relaxed the cells to zero pressure, though a cube keeps a shear stress of about 1 GPa, and aged them: it put a vacancy (neutral, and +2) or a proton at each O, or a hydride beside each metal atom, relaxed, undid that and relaxed again, and kept any form that was over 0.04 eV lower with no O–O or metal–metal bond. A wider search can still find lower ones. A sputtered or ALD film isn't made so, and its structure may differ.", "known_errors": "At 34 sites r²SCAN's search was repeated with twice the effort and another seed. Of their 50 lowest barriers, 37 stayed within 0.05 eV. The rest moved by a median of 24%, and three several-fold, mostly as the defect began in another form. At the full cutoff and with opposite finite differences, 12 hops' r²SCAN prefactors moved by 0.08 of a decade (root mean square; 20%), but the harmonic approximation itself wasn't tested. Converged again in cells eight times as large, in r²SCAN at the lower cutoff, 61 barriers moved by 0.10 eV (root mean square; 12% of their mean), and most where the defect rearranges the film widely. Nine more had saddles whose filled level lay over r²SCAN's conduction edge or within 0.3 eV of it, and at least four of those ionised. Even with their electrons kept at the defect, the nine fell by 25% on average (17% in HSE06 at those structures), and two by over 75%. At the same structures, 31 r²SCAN barriers differed in VASP by 0.05 eV (root mean square; 6%). Against the RPA at the same structures, 36 barriers of defects with H were on average 12% lower in r²SCAN, and 7 to 8% in HSE06 and DD-PBE0, while HISS's scattered by 12%. For 24 of bare vacancies, the root mean square difference was 5% in HSE06 and DD-PBE0, 10% in r²SCAN and 14% in HISS.", "lab_check": "We found no measured barrier or rate that is known to be this defect's, so these values are unchecked. Models of films' anneals and transistors' drift that were built on like calculations have missed their tests against measurements.", "cell": {"atoms": "In28 Ga14 Zn28 O91", "side_Å": 12.76, "film's_density_g/cm³": 6.03}, "site": "cell 5, site 114 (Ga2Zn), an O that was chosen at random, apart from its cell's others", "charges": [{"charge": "+1", "start": {"vacant_O_site_in_the_perfect_film": {"its_metals_(and_how_many_O_each_has)": "Ga at 1.82 Å (4 O), Ga at 1.87 Å (4 O), Zn at 2.01 Å (5 O)", "Bader_charge_e": -1.3, "electron's_potential_energy_over_the_mean_at_O_eV": -0.33}, "hydrogen_is": "H on metal", "hydrogen": [{"nearest_O_Å": 2.783, "its_metals": "Ga at 1.61 Å (3 O), Zn at 1.86 Å (4 O)", "Bader_charge_e": -0.43}]}, "search": "72 relaxations at neighbouring places, 40 NEBs and 39 saddles", "hops": [{"hop": "from H on metal to a hydroxyl", "saddles_on_the_way": 2, "H_moves_Å": [1.58], "film's_change": {"furthest_move": "Zn by 0.72 Å", "move_over_0.5_Å": "1 Zn and 1 O", "bonds_broken": "1 Zn–O", "bonds_made": "1 Ga–O and 1 Zn–O"}, "saddle": {"its_unstable_mode_moves_most": "H", "hydrogen": [{"nearest_O_Å": 1.4, "next_O_Å": 2.47, "between_those_O_Å": 2.71, "nearest_O's_metals": "Ga at 1.84 Å (4 O), Zn at 1.97 Å (5 O), In at 2.25 Å (5 O)", "its_metals": "Ga at 1.77 Å (3 O)", "Bader_charge_e": 0.02}], "atoms_within_3.5_Å_of_the_moving_H_xyz": "H 0.00 0.00 0.00; O 1.07 -0.77 0.48; Ga -0.86 1.42 0.60; Zn 0.48 -2.27 -0.65; Zn -1.97 -0.61 -1.30; O 0.21 1.18 2.16; In 0.00 -0.93 2.46; Ga 2.62 0.20 0.60; O 0.92 -1.42 -2.38; O 2.32 1.87 -0.06; O -0.35 3.08 -0.20; O -0.37 -2.73 1.52; Ga 1.12 2.59 -1.44; O -1.37 -2.61 -1.21; O -3.14 -1.20 0.34; O -2.45 1.84 1.55; O -1.42 0.19 -3.18"}, "end": {"hydrogen_is": "a hydroxyl", "hydrogen": [{"nearest_O_Å": 0.983, "next_O_Å": 2.52, "between_those_O_Å": 2.74, "nearest_O's_metals": "Ga at 1.88 Å (4 O), Zn at 2.08 Å (5 O), In at 2.42 Å (5 O)", "Bader_charge_e": 0.53}], "trapped_electrons": {"of_the_highest_filled_level": "Ga with 3 O has 23% (and gains 0.86 e), Zn with 4 O has 12% (and gains 0.26 e)", "closest_of_those_metals": "Ga–Zn at 2.69 Å, against 3.34 in the perfect film"}}, "end_over_the_start_eV": {"r²SCAN": 0.5, "HSE06": 0.47, "DD-PBE0": 0.5, "HISS": 0.75, "HSE06, relaxed": 0.46}, "barrier_eV": {"r²SCAN": 1.13, "HSE06": 1.21, "DD-PBE0": 1.25, "HISS": 1.56, "HSE06, relaxed": 1.21}, "barrier's_range_across_methods": {"eV": 0.43, "percent_of_their_mean": 33}, "notes": ["It has no rates, as the start or the saddle has another imaginary mode, or the saddle none."]}, {"hop": "from H on metal to a hydroxyl", "saddles_on_the_way": 2, "H_moves_Å": [2.23], "film's_change": {"furthest_move": "Zn by 0.67 Å", "move_over_0.5_Å": "1 Zn and 1 O", "bonds_broken": "2 Zn–O", "bonds_made": "1 Ga–O and 2 Zn–O"}, "saddle": {"its_unstable_mode_moves_most": "H", "hydrogen": [{"nearest_O_Å": 1.476, "its_metals": "Ga at 1.77 Å (3 O), Zn at 1.88 Å (4 O)", "Bader_charge_e": -0.06}], "atoms_within_3.5_Å_of_the_moving_H_xyz": "H 0.00 0.00 0.00; O -1.05 0.89 -0.55; Ga 1.03 0.31 1.40; Zn -0.01 -1.81 -0.48; O -0.51 0.76 2.43; O 1.64 1.94 0.61; O 0.52 -0.93 -2.43; In -1.25 2.29 1.09; In -0.24 1.08 -2.65; O -1.22 -2.36 1.17; O -1.83 -1.99 -1.41; Zn -1.52 -1.02 2.46; In -2.90 -0.13 -1.19; O 1.65 1.99 -2.07; Ga 3.09 1.44 -0.64", "imaginary_wavenumber_cm⁻¹": 1190}, "end": {"hydrogen_is": "a hydroxyl", "hydrogen": [{"nearest_O_Å": 0.982, "next_O_Å": 2.67, "between_those_O_Å": 3.12, "nearest_O's_metals": "In at 2.23 Å (5 O), In at 2.32 Å (5 O), In at 2.33 Å (6 O)", "Bader_charge_e": 0.5}], "trapped_electrons": {"of_the_highest_filled_level": "Ga with 3 O has 23% (and gains 0.83 e), Zn with 4 O has 13% (and gains 0.34 e)", "closest_of_those_metals": "Ga–Zn at 2.71 Å, against 3.34 in the perfect film"}}, "end_over_the_start_eV": {"r²SCAN": 0.37, "HSE06": 0.34, "DD-PBE0": 0.36, "HISS": 0.56, "HSE06, relaxed": 0.33}, "barrier_eV": {"r²SCAN": 1.23, "HSE06": 1.33, "DD-PBE0": 1.36, "HISS": 1.62, "HSE06, relaxed": 1.32}, "barrier's_range_across_methods": {"eV": 0.39, "percent_of_their_mean": 29}, "zero-point_change_eV": -0.09, "rates": {"100 °C": {"prefactor_THz": 410.0, "log10_of_the_rate_per_second": {"r²SCAN": -2.0, "HSE06": -3.3, "DD-PBE0": -3.7, "HISS": -7.3, "HSE06, relaxed": -3.3}, "range_in_decades": 5.3, "H's_rate_over_D's": 3.3}, "250 °C": {"prefactor_THz": 140.0, "log10_of_the_rate_per_second": {"r²SCAN": 2.3, "HSE06": 1.4, "DD-PBE0": 1.0, "HISS": -1.5, "HSE06, relaxed": 1.4}, "range_in_decades": 3.8, "H's_rate_over_D's": 2.1}, "400 °C": {"prefactor_THz": 91.0, "log10_of_the_rate_per_second": {"r²SCAN": 4.7, "HSE06": 4.0, "DD-PBE0": 3.8, "HISS": 1.8, "HSE06, relaxed": 4.1}, "range_in_decades": 2.9, "H's_rate_over_D's": 1.8}}}, {"hop": "H moves among the metals", "saddles_on_the_way": 1, "H_moves_Å": [3.87], "film's_change": {"furthest_move": "O by 1.44 Å", "move_over_0.5_Å": "2 O and 4 Zn", "bonds_broken": "4 Zn–O", "bonds_made": "2 Ga–O and 4 Zn–O"}, "saddle": {"its_unstable_mode_moves_most": "H", "hydrogen": [{"nearest_O_Å": 2.229, "its_metals": "Zn at 1.89 Å (4 O), Zn at 1.92 Å (4 O), In at 2.06 Å (5 O)", "Bader_charge_e": -0.44}], "atoms_within_3.5_Å_of_the_moving_H_xyz": "H 0.00 0.00 0.00; Zn -0.27 -0.42 1.83; Zn 1.00 -1.41 -0.84; In -1.50 0.39 -1.36; O 0.12 1.90 -1.16; O -0.01 -2.07 0.89; O 1.00 1.16 2.01; O -0.73 -1.60 -1.82; In 0.19 2.73 0.71; O -2.96 -0.90 -0.33; O -2.04 0.10 2.44; Ga 2.77 0.85 1.39; O 1.77 -0.45 -2.65; In -1.72 -2.73 -0.21", "imaginary_wavenumber_cm⁻¹": 406}, "end": {"hydrogen_is": "H on metal", "hydrogen": [{"nearest_O_Å": 2.323, "its_metals": "Zn at 1.73 Å (3 O), In at 1.86 Å (5 O)", "Bader_charge_e": -0.45}]}, "end_over_the_start_eV": {"r²SCAN": 2.12, "HSE06": 2.24, "DD-PBE0": 2.28, "HISS": 2.59, "HSE06, relaxed": 2.22}, "barrier_eV": {"r²SCAN": 2.7, "HSE06": 2.83, "DD-PBE0": 2.88, "HISS": 3.27, "HSE06, relaxed": 2.82}, "barrier's_range_across_methods": {"eV": 0.57, "percent_of_their_mean": 20}, "zero-point_change_eV": -0.15, "rates": {"100 °C": {"prefactor_THz": 8300.0, "log10_of_the_rate_per_second": {"r²SCAN": -20.5, "HSE06": -22.3, "DD-PBE0": -23.0, "HISS": -28.3, "HSE06, relaxed": -22.2}, "range_in_decades": 7.7, "H's_rate_over_D's": 1.8}, "250 °C": {"prefactor_THz": 4100.0, "log10_of_the_rate_per_second": {"r²SCAN": -10.4, "HSE06": -11.7, "DD-PBE0": -12.1, "HISS": -15.9, "HSE06, relaxed": -11.6}, "range_in_decades": 5.5, "H's_rate_over_D's": 1.6}, "400 °C": {"prefactor_THz": 3000.0, "log10_of_the_rate_per_second": {"r²SCAN": -4.7, "HSE06": -5.7, "DD-PBE0": -6.1, "HISS": -9.0, "HSE06, relaxed": -5.7}, "range_in_decades": 4.3, "H's_rate_over_D's": 1.5}}, "notes": ["Its prefactor is unusually large, as the modes are much softer at the saddle. The harmonic rate may be too high."]}]}], "note_on_the_runs": "A run of rough relaxations has up to four, with the time of all and the steps of the longest.", "run_times": ["rough r²SCAN relaxations of a search, in our DFT code, 22 runs (161 atoms): 277 to 626 s each on 8 vCPUs (AMD EPYC).", "rough r²SCAN bands, with their saddles and descents, in our DFT code, 40 runs (161 atoms): 113 to 1,322 s each on 8 vCPUs (AMD EPYC).", "r²SCAN saddle search and single point, in our DFT code, 3 runs (161 atoms): 269 to 355 s each on 8 vCPUs (AMD EPYC).", "single points in HSE06, DD-PBE0, HISS, with the search for lower states, in our DFT code, 6 runs (161 atoms): 36 to 88 s each on one H200.", "HSE06 saddle search and single point, in our DFT code, 3 runs (161 atoms): 27 to 32 s each on one H200.", "r²SCAN relaxation and single point, in our DFT code, 3 runs (161 atoms): 195 to 280 s each on 8 vCPUs (AMD EPYC).", "HSE06 relaxation and single point, in our DFT code, 3 runs (161 atoms): 20 to 28 s each on one H200.", "the whole cell's rough r²SCAN force constants, by finite differences, in our DFT code, 4 runs (161 atoms): 150 to 172 s each on one H200."]}